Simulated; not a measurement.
{"property": "local vibrational modes of a defect", "host": "α-quartz SiO₂", "formula": "SiO2", "defect": "S on a site of O paired with an interstitial O", "symbol": "S_O–O_i", "charge": "0", "space_group_of_the_host": "P3_221", "series": ["Local modes of an interstitial O paired with another defect, in α-quartz SiO₂", "Local modes of S_O–O_i in α-quartz SiO₂, by charge", "Local modes of S_O–O_i(0) across hosts"], "method": "Every value is calculated by DFT, and not measured, in the plane-wave PAW program VASP 6.6.1, and is in the meta-GGA r²SCAN unless it's under another method's name. The cell has 72 sites, on the lattice of r²SCAN in our DFT code, with one mean-value k-point, a cutoff of 500 eV and the PAW files O_GW_new, S_GW and Si. Each run began with a rough one in PBEsol. The form and spin that it starts from were the lowest at this charge in HSE06, in a search of many sites, shapes and spins in our DFT code, on an earlier build, in which this charge is stable for some Fermi levels. That leaves out states whose carrier spreads into the host's bands. Such a search misses a lower form in about 4% of cases. r²SCAN relaxed that start, and moved the light atom (O#1) by ±0.02 Å along three axes. The other force constants began as the perfect supercell's in r²SCAN, with guessed springs for new bonds. Those that a local mode needs were then calculated, by further moves along it, until at least 95% of it lay along calculated moves. That analysis is by our own code. To compare methods, the screened hybrid HSE06 and the GGAs PBEsol and RPBE were each set to relax the defect in that cell, and to move it there along the highest of those modes, up to three (only the highest of a degenerate set), allowing for a small change in their shape. All keep that one lattice. Each method's own would change its values. There is no dispersion term, spin–orbit coupling, temperature or zero-point expansion of the lattice.", "lab_check": "For modes of heavier atoms, r²SCAN passed a check against 45 measured lines in semiconductors, with none in an oxide. It found no mode for one. Its harmonic values of the rest were 2.0% off on average and 9% at worst, and its changes between defects in one host were 8% off, with the right sign in 269 of the 270 that were over 3%. HSE06 was about 2% off, and PBEsol and RPBE 3 to 4% too low. Over both H and heavier atoms, 45 isotope shifts were 4.6% off. Most of the measured lines were read in abstracts, reviews and tables, and no mode in a gap of the host's bands was among them.", "known_error": "In 95 defects in oxides, nitrides and other crystals with wide gaps, a cell of about twice this size changed local modes by 0.5% on average and 2.6% at most, but for one that relaxed otherwise. A 2×2×2 k-mesh changed those of about 120 defects by 0.2% on average and 3% at most. Harder PAW files at 950 eV changed 115 defects' modes by 0.5% on average and 7% at most. Moving every atom changed three defects' by at most 0.2%. A mode near a band's edge can count as local in one cell and not in another, and one can be missed if it's weakly localised, above all in a gap, or if it lies mostly on a displaced neighbour. Under 1,000 cm⁻¹ HSE06's values, which come from its forces, are now and then rough. ", "definitions": "A local mode here lies outside the perfect crystal's phonon bands (over 1% above their top, or in a gap and 2.5% clear of them), and has at least 30% of its kinetic energy on the light atoms and their neighbours. The defect's other atoms may have modes of their own, which are given apart, and only where they were calculated and lie over 2% above the bands. The point group is that of the atoms within about 3 Å of the defect, to 0.05 Å. Modes that it makes degenerate are given as one, at their mean, since the cell's shape and its k-points can split them, and can lower the point group too. Wavenumbers are harmonic unless they're called anharmonic, and are for each element's commonest isotope. Whether a mode shows in infrared absorption or Raman scattering isn't calculated. A light atom's force constants and own wavenumbers are with every other atom held, along its three principal axes, and aren't lines of a spectrum. Its quartiles are those of the wavenumbers among which its kinetic energy along that axis is shared once all atoms move. Inside the host's bands these are rough, since they rest mostly on the perfect crystal's force constants, and are no sharp lines. A small v is a vacancy.", "structure_in_r²SCAN": {"shape": "One S lies between the sites, with 1 O at 1.69 Å and 1 Si at 2.06 Å. Of the host's other atoms, these have drawn apart: Si–O from 1.62 to 2.71 Å.", "point_group": "C1", "atoms_Å": {"O#1": "0.000 0.000 0.000", "Si#2": "-1.618 0.188 0.087", "S#3": "0.303 -1.070 -1.266", "O#4": "1.637 -0.552 -3.615"}, "largest_force_left_eV/Å": 0.01}, "electrons_in_r²SCAN": {"net_spin_μB": 0, "least_gap_within_one_spin_at_the_k_point_eV": 3.97, "energies_of_other_net_spins_above_it_unrelaxed_eV": {"2 μB": 3.21}}, "top_of_the_host's_phonon_bands_in_r²SCAN": "1226 cm⁻¹, from the force constants of a perfect cell of 144 sites. Those lack the long-range field of the longest longitudinal optical waves, which may lie higher, or in a gap. Without that field a gap among the optical bands can also close, and a mode in it then isn't listed.", "local_modes": [{"r²SCAN_wavenumber_cm⁻¹": 954, "degeneracy": 1, "lies": "in the gap between the host's phonon bands, from 861 to 1062 cm⁻¹", "motion": "It mainly stretches Si#2–O#1.", "shares_of_its_kinetic_energy": {"O#1": 0.61, "Si#2": 0.27, "S#3": 0.03}, "moves_for_a_longest_of_1": {"O#1": "0.89 -0.29 -0.34", "Si#2": "-0.50 0.06 0.06", "S#3": "-0.06 0.06 0.13", "O#4": "-0.01 -0.06 -0.01"}, "changes_of_bonds_with_those_moves": {"O#1–Si#2": 1.44, "O#1–S#3": -0.75}, "direction_of_O#1's_move": "70° from the c axis", "isotopes_in_r²SCAN": [{"change": "¹⁸O in place of ¹⁶O at O#1", "wavenumber_cm⁻¹": 922, "shift_cm⁻¹": -32.4}, {"change": "³⁰Si in place of ²⁸Si at Si#2", "wavenumber_cm⁻¹": 946, "shift_cm⁻¹": -8.5}], "by_method_cm⁻¹": {"r²SCAN": 954, "HSE06": 978, "PBEsol": 926, "RPBE": 915}, "methods'_range_as_%_of_their_mean": 6.7}], "light_atoms_in_r²SCAN": [{"atom": "O#1", "neighbours_Å": {"Si#2": 1.631, "S#3": 1.685}, "angle_between_them_°": 107, "principal_axes": [{"axis": "-0.82 0.36 0.45", "force_constant_eV/Å²": 40.0, "own_wavenumber_cm⁻¹": 824, "quartiles_cm⁻¹": [720, 950, 950]}, {"axis": "0.58 0.47 0.67", "force_constant_eV/Å²": 19.7, "own_wavenumber_cm⁻¹": 579, "quartiles_cm⁻¹": [260, 600, 780]}, {"axis": "-0.03 -0.81 0.59", "force_constant_eV/Å²": 4.2, "own_wavenumber_cm⁻¹": 267, "quartiles_cm⁻¹": [170, 240, 300]}]}], "bonds_by_method_Å": {"O#1–Si#2": {"r²SCAN": 1.631, "HSE06": 1.626, "PBEsol": 1.64, "RPBE": 1.645}}, "host_crystal": {"primitive_cell_Å": ["4.9192 0.0000 0.0000", "-2.4596 4.2602 0.0000", "0.0000 0.0000 5.4160"], "supercell_matrices": {"72 sites": [[-1, -2, -1], [1, 2, -1], [2, 0, -1]]}}, "run_times": ["r²SCAN relaxation, force constants and local modes, in VASP, in the small cell (73 atoms): 1,602 s on 16 vCPUs (AMD EPYC).", "HSE06 relaxation and displacements, in VASP, in the small cell (73 atoms): 2,929 s on 16 vCPUs (AMD EPYC).", "PBEsol relaxation and displacements, in VASP, in the small cell (73 atoms): 528 s on 16 vCPUs (AMD EPYC).", "RPBE relaxation and displacements, in VASP, in the small cell (73 atoms): 462 s on 16 vCPUs (AMD EPYC).", "r²SCAN single point at another spin, in VASP, in the small cell (73 atoms): 88 s on 16 vCPUs (AMD EPYC)."]}